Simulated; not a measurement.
{"material": "Cmcm ZrGe₂(021) on P4/nmm LaOF(100)", "family": "metals on semiconductors and insulators", "design": {"substrate": "LaOF", "film": "ZrGe2", "fit": 1}, "method": "One abrupt interface between two stoichiometric slabs in vacuum, at 0 K, with the film strained to the substrate. Indices are on the axes of each space group's standard setting. Each crystal was relaxed beforehand in r²SCAN+rVV10 in VASP. The learned potential PET-MAD ranked its faces and endings, and with D3 chose the arrangement, and but for magnetic metals and some other magnets set the film's thinning and inner displacements and each slab's far face, which DFT holds as they are. r²SCAN+rVV10 in our DFT code (PAW, 480 eV, dipole correction) relaxed up to 6 Å on each side of the interface, and the same atoms of each slab alone, for up to three pairs of endings. The values are those of the pair with the highest work of separation less the cost of its two cuts, which is the potential's less what the bare slabs gain in DFT. Band edges are those of the unstrained bulk crystals in HSE06, plus any spin–orbit shift from r²SCAN in VASP, lined up by the atoms' potentials in each slab's middle, and followed to the interface along any field there.", "check_against_measurements": {"summary": "The barriers were compared with published measurements on 249 pairs, whatever face was measured and with a pair's two barriers related by its measured gap, and were 0.45 eV off for electrons and 0.53 for holes (root mean square), with the largest misses on wide gaps. Their differences between two substrates under one metal beat predicting none, though for electrons only narrowly without the gaps of over 5 eV, but those between two metals on one substrate didn't: they were 0.44 eV off against 0.38, though 70% of those measured at 0.2 eV or more had the right sign. The works were compared with those of 62 pairs, mostly from liquid drops on ceramics or glass and then raised by 28% (the median by which the solid metals' calculated surface energies exceed their liquids' measured surface tensions), and were 0.76 J/m² too high on average, most of all on nitrides, SiC and diamond, and their differences were worse than predicting none (1.04 against 0.54 J/m²). The dipole is unchecked. Where two metals' barriers were calculated to differ by 0.65 eV or more, the measured difference was typically a third of that, so a ranking of metals is the calculation's, and may not hold in real contacts. The 25 electron barriers that were calculated at 0.6 eV or less, with 1.5 eV or more for holes, were 0.5 eV too low on average. About a fifth of the library was added after this comparison: most of its magnets, ordered alloys and semimetals, every crystal of over 24 atoms, and those with Pr, Nd or a noble gas. Eleven electron barriers with those metals, seven of them Cr's, were then 0.77 eV off, or 0.43 without Cr on BN, which was 2.2 eV too low. Three more were stopped unfinished.", "properties": {"electron barrier": {"bar": "missed, with an error in a change of substrate of 0.63 eV, against a bar of 0.40 and 1.31 for predicting no change", "least_change_taken_as_resolved": "0.65 eV"}, "hole barrier": {"bar": "missed, with an error in a change of substrate of 0.80 eV, against a bar of 0.40 and 1.71 for predicting no change", "least_change_taken_as_resolved": "0.8 eV"}}, "failed": {"a barrier's change between two metals on one substrate": "an error of 0.44 eV, against a bar of 0.40 and 0.38 for predicting no change", "work of separation": "an error in a change of 1.04 J/m², against a bar of 0.45 and 0.54 for predicting no change"}}, "known_limit": "Against measurements of liquid metals on crystals with a gap, this method's works of separation did worse than predicting no change. They are those of ideal, clean faces, and can be many times the measured ones, above all on diamond, SiC and nitrides.", "warnings": ["Nothing tests how far the two crystals would react in time, or whether this interface could be grown. Other faces, endings or oxygen contents can give very different values."], "substrate": {"formula": "LaOF", "space_group": "P4/nmm", "lattice_lengths_A": [4.059, 4.059, 5.797], "face": "(100)", "cells_in_the_ending": 1, "outer_planes_before_relaxing": "LaOF, LaOF at 2.0 Å", "on_the_relaxed_bare_face": "each element's outermost atom lies at a depth of 0.0 Å for O, 0.1 Å for F and 0.1 Å for La", "hse06_gap_eV": 6.39, "r2scan_rvv10_gap_without_spin_orbit_coupling_eV": 5.02, "spin_orbit_coupling_included": true, "bare_ionisation_energy_eV": 5.82, "bare_electron_affinity_eV": -0.57}, "film": {"formula": "ZrGe2", "space_group": "Cmcm", "lattice_lengths_A": [3.81, 15.131, 3.762], "face": "(021)", "cells_in_the_ending": 1, "outer_planes_before_relaxing": "Ge, Ge at 0.4 Å, Zr₂ at 1.2 Å, Ge at 2.1 Å", "on_the_relaxed_bare_face": "each element's outermost atom lies at a depth of 0.0 Å for Ge and 1.1 Å for Zr", "note": "The lattice lengths are the unstrained crystal's, and the bare levels the strained film's.", "bare_work_function_eV": 4.71}, "fit": "3 cells of ZrGe₂(021) on 4 of LaOF(100), with [3-12] along [021], in 94.1 Å² and 180 atoms; the film is strained by +1.4% and −3.9% in the plane and +0.8% along its normal", "values": {"electron_barrier_eV": 3.22, "hole_barrier_eV": 3.17, "work_of_separation_J_per_m2": 0.6, "shortest_distance_across_A": 1.92, "interface_dipole_eV": 2.06}, "standard_errors": {}, "definitions": {"electron_barrier_eV": "The substrate's conduction edge less the Fermi level.", "hole_barrier_eV": "The Fermi level less the substrate's valence edge.", "work_of_separation_J_per_m2": "The energy to part the interface into two relaxed slabs, with the film still strained.", "shortest_distance_across_A": "The shortest distance between an atom of the substrate and one of the film.", "interface_dipole_eV": "How far joining raises the film's levels against the substrate's, from where a common vacuum level puts them."}, "search": ["the learned potential PET-MAD, with D3's dispersion, relaxed 32 placings, and has a work of separation of 0.70 J/m² for this one", "LaOF ends, before relaxing and in one cell of its face, in LaOF, LaOF at 2.0 Å", "ZrGe₂ ends, before relaxing and in one cell of its face, in Ge, Ge at 0.4 Å, Zr₂ at 1.2 Å, Ge at 2.1 Å"], "other_endings": [], "bonding": "shortest distance across 1.92 Å (Ge–O, the film's atom first); contacts within 1.17 times their covalent radii and 0.7 Å of both atoms' shortest: Ge–O 2.1 per nm² at 1.92 Å, Ge–La 4.3 per nm² at 3.27–3.53 Å, Zr–La 2.1 per nm² at 3.78–3.82 Å", "structure": {"cell_A": [[8.117, 5.797, 0.0], [-8.117, 5.797, 0.0], [0.0, 0.0, 44.8]], "symbols": "La O F La O F La O F La O F La O F La O F La O F La O F La O F La O F La O F La O F La O F La O F La O F La O F La O F La O F La O F La O F La O F La O F La O F La O F La O F La O F La O F La O F La O F La O F La O F La O F La O F La O F La O F La O F Ge Ge Zr Zr Ge Ge Ge Ge Zr Zr Ge Ge Ge Ge Zr Zr Ge Ge Ge Ge Zr Zr Ge Ge Ge Ge Zr Zr Ge Ge Ge Ge Zr Zr Ge Ge Ge Ge Zr Zr Ge Ge Ge Ge Zr Zr Ge Ge Ge Ge Zr Zr Ge Ge Ge Ge Zr Zr Ge Ge Ge Ge Zr Zr Ge Ge Ge Ge Zr Zr Ge Ge", "substrate_atoms": 108, "positions_from_the_learned_potential_A": [[-2.03, 7.09, 6.85], [-4.05, 5.92, 6.76], [-4.05, 8.69, 6.84], [4.06, 4.57, 8.69], [-2.03, 5.85, 8.76], [-2.03, 8.71, 8.78], [-2.03, 7.05, 10.85], [-4.06, 5.79, 10.81], [4.06, 2.9, 10.82], [4.06, 4.54, 12.85], [-2.03, 5.8, 12.85], [-2.03, 8.7, 12.85], [-2.03, 7.05, 14.88], [-4.06, 5.8, 14.88], [4.06, 2.9, 14.88], [4.06, 4.54, 16.91], [-2.03, 5.8, 16.91], [-2.03, 8.7, 16.91], [-2.03, 7.05, 18.94], [-4.02, 5.78, 18.97], [-4.06, 8.68, 18.91], [4.04, 4.54, 20.98], [-2.0, 5.86, 21.12], [-2.04, 8.71, 20.93], [-2.03, 7.16, 23.02], [-4.0, 5.73, 23.24], [-4.09, 8.43, 22.59], [-6.09, 7.09, 6.85], [0.0, 0.12, 6.76], [0.01, 2.89, 6.84], [-0.0, 4.57, 8.69], [-6.09, 5.85, 8.76], [2.03, 2.91, 8.78], [-6.09, 7.05, 10.85], [-0.0, 11.59, 10.81], [0.0, 2.9, 10.82], [-0.0, 4.54, 12.85], [-6.09, 5.8, 12.85], [2.03, 2.9, 12.85], [-6.09, 7.05, 14.88], [0.0, 0.0, 14.88], [0.0, 2.9, 14.88], [-0.0, 4.54, 16.91], [-6.09, 5.8, 16.91], [2.03, 2.9, 16.91], [-6.07, 7.05, 18.93], [-8.08, 5.8, 18.94], [-0.0, 2.91, 18.96], [-0.02, 4.53, 21.03], [-6.0, 5.82, 21.01], [1.96, 2.9, 20.93], [-6.21, 7.06, 22.94], [0.0, 0.05, 22.86], [-0.01, 2.83, 22.8], [2.03, 7.09, 6.85], [0.0, 5.92, 6.76], [0.01, 8.69, 6.84], [-0.0, 10.37, 8.69], [2.03, 5.85, 8.76], [2.03, 8.71, 8.78], [2.03, 7.05, 10.85], [-0.0, 5.79, 10.81], [0.0, 8.7, 10.82], [-0.0, 10.34, 12.85], [2.03, 5.8, 12.85], [2.03, 8.7, 12.85], [2.03, 7.05, 14.88], [0.0, 5.8, 14.88], [-0.0, 8.7, 14.88], [-0.0, 10.34, 16.91], [2.03, 5.8, 16.91], [2.03, 8.7, 16.91], [2.01, 7.05, 18.93], [-0.03, 5.77, 18.97], [0.0, 8.68, 18.91], [0.01, 10.33, 20.98], [1.91, 5.82, 21.04], [2.09, 8.7, 20.92], [2.12, 7.08, 22.96], [-0.04, 5.8, 23.47], [0.02, 8.41, 22.57], [6.09, 7.09, 6.85], [4.06, 5.92, 6.76], [4.07, 8.69, 6.84], [-4.06, 4.57, 8.69], [6.09, 5.85, 8.76], [-2.03, 2.91, 8.78], [6.09, 7.05, 10.85], [4.06, 5.79, 10.81], [-4.06, 2.9, 10.82], [-4.06, 4.54, 12.85], [6.09, 5.8, 12.85], [-2.03, 2.9, 12.85], [6.09, 7.05, 14.88], [4.06, 5.8, 14.88], [-4.06, 2.9, 14.88], [-4.06, 4.54, 16.91], [6.09, 5.8, 16.91], [-2.03, 2.9, 16.91], [6.09, 7.05, 18.92], [4.02, 5.8, 18.95], [-4.05, 2.9, 18.95], [-4.03, 4.53, 21.04], [6.1, 5.79, 20.91], [-2.01, 2.89, 20.94], [6.1, 7.02, 22.9], [4.06, 5.89, 22.81], [4.07, 8.6, 22.73], [1.08, 5.25, 38.04], [-2.65, 5.25, 37.69], [2.78, 3.32, 36.93], [-0.63, 3.32, 36.7], [-3.39, 3.32, 36.12], [1.33, 5.25, 35.55], [-1.07, 5.25, 34.76], [3.86, 3.32, 34.28], [1.14, 3.32, 33.54], [-2.38, 3.32, 33.28], [3.02, 5.25, 32.59], [-0.26, 5.25, 32.2], [-2.6, 5.26, 31.3], [2.24, 3.33, 30.91], [-0.49, 3.32, 30.22], [4.12, 5.26, 29.95], [1.39, 5.26, 29.21], [-1.75, 5.24, 28.71], [3.96, 3.32, 27.96], [0.53, 3.3, 27.36], [-2.2, 3.35, 26.76], [2.47, 5.23, 26.64], [-0.12, 5.43, 25.35], [-4.02, 5.28, 25.1], [1.08, 1.38, 38.04], [5.47, 7.18, 37.69], [-5.34, 5.25, 36.93], [-0.63, 11.05, 36.7], [4.73, 5.25, 36.12], [1.33, 1.39, 35.55], [-1.07, 1.39, 34.76], [-4.26, 5.25, 34.28], [-6.98, 5.25, 33.54], [5.74, 5.25, 33.28], [-5.1, 7.19, 32.59], [-0.26, 1.38, 32.2], [5.52, 7.19, 31.3], [-5.88, 5.26, 30.91], [-0.48, 11.05, 30.21], [-3.99, 7.18, 29.96], [1.39, 1.43, 29.22], [-1.8, 1.4, 28.73], [-4.12, 5.26, 27.94], [0.54, 11.05, 27.38], [5.93, 5.23, 26.81], [-5.6, 7.16, 26.68], [-0.14, 1.38, 25.79], [4.18, 7.15, 25.53], [1.08, 9.11, 38.04], [-2.65, 9.11, 37.69], [2.78, 7.18, 36.93], [-0.63, 7.18, 36.7], [-3.39, 7.18, 36.12], [1.33, 9.12, 35.55], [-1.07, 9.12, 34.76], [3.86, 7.18, 34.28], [1.14, 7.18, 33.54], [-2.38, 7.19, 33.28], [3.02, 9.12, 32.59], [-0.26, 9.11, 32.2], [-2.6, 9.12, 31.3], [2.24, 7.19, 30.91], [-0.48, 7.18, 30.21], [-3.98, 3.34, 29.95], [1.41, 9.1, 29.21], [-1.78, 9.11, 28.76], [3.92, 7.19, 27.98], [0.55, 7.23, 27.32], [-2.2, 7.17, 26.81], [2.54, 9.19, 26.6], [-0.15, 9.13, 25.74], [4.17, 3.31, 25.45]], "relaxed_positions_A": [[-2.03, 7.09, 6.85], [-4.05, 5.92, 6.76], [-4.05, 8.69, 6.84], [4.06, 4.57, 8.69], [-2.03, 5.85, 8.76], [-2.03, 8.71, 8.78], [-2.03, 7.05, 10.85], [-4.06, 5.79, 10.81], [4.06, 2.9, 10.82], [4.06, 4.54, 12.85], [-2.03, 5.8, 12.85], [-2.03, 8.7, 12.85], [-2.03, 7.05, 14.88], [-4.06, 5.8, 14.88], [4.06, 2.9, 14.88], [4.06, 4.54, 16.91], [-2.03, 5.8, 16.91], [-2.03, 8.7, 16.91], [-2.03, 7.06, 18.94], [-4.03, 5.78, 18.96], [-4.06, 8.68, 18.91], [4.04, 4.53, 21.0], [-2.02, 5.85, 21.09], [-2.04, 8.71, 20.91], [-2.04, 7.15, 22.98], [-4.0, 5.71, 23.25], [-4.1, 8.42, 22.58], [-6.09, 7.09, 6.85], [0.0, 0.12, 6.76], [0.01, 2.89, 6.84], [-0.0, 4.57, 8.69], [-6.09, 5.85, 8.76], [2.03, 2.91, 8.78], [-6.09, 7.05, 10.85], [-0.0, 11.59, 10.81], [0.0, 2.9, 10.82], [0.0, 4.54, 12.85], [-6.09, 5.8, 12.85], [2.03, 2.9, 12.85], [-6.09, 7.05, 14.88], [0.0, 0.0, 14.88], [0.0, 2.9, 14.88], [0.0, 4.54, 16.91], [-6.09, 5.8, 16.91], [2.03, 2.9, 16.91], [-6.07, 7.05, 18.94], [-8.09, 5.8, 18.94], [-0.01, 2.91, 18.95], [-0.02, 4.52, 21.03], [-6.01, 5.81, 21.02], [1.96, 2.9, 20.92], [-6.21, 7.05, 22.95], [-0.01, 0.05, 22.87], [-0.0, 2.82, 22.79], [2.03, 7.09, 6.85], [0.0, 5.92, 6.76], [0.01, 8.69, 6.84], [-0.0, 10.37, 8.69], [2.03, 5.85, 8.76], [2.03, 8.71, 8.78], [2.03, 7.05, 10.85], [-0.0, 5.79, 10.81], [0.0, 8.7, 10.82], [0.0, 10.34, 12.85], [2.03, 5.8, 12.85], [2.03, 8.7, 12.85], [2.03, 7.05, 14.88], [0.0, 5.8, 14.88], [0.0, 8.7, 14.88], [0.0, 10.34, 16.91], [2.03, 5.8, 16.91], [2.03, 8.7, 16.91], [2.01, 7.05, 18.94], [-0.02, 5.78, 18.96], [-0.0, 8.68, 18.9], [0.01, 10.32, 20.98], [1.93, 5.82, 21.04], [2.08, 8.7, 20.9], [2.12, 7.08, 22.94], [-0.06, 5.78, 23.37], [0.02, 8.42, 22.57], [6.09, 7.09, 6.85], [4.06, 5.92, 6.76], [4.07, 8.69, 6.84], [-4.06, 4.57, 8.69], [6.09, 5.85, 8.76], [-2.03, 2.91, 8.78], [6.09, 7.05, 10.85], [4.06, 5.79, 10.81], [-4.06, 2.9, 10.82], [-4.06, 4.54, 12.85], [6.09, 5.8, 12.85], [-2.03, 2.9, 12.85], [6.09, 7.05, 14.88], [4.06, 5.8, 14.88], [-4.06, 2.9, 14.88], [-4.06, 4.54, 16.91], [6.09, 5.8, 16.91], [-2.03, 2.9, 16.91], [6.09, 7.05, 18.92], [4.02, 5.8, 18.94], [-4.05, 2.91, 18.94], [-4.04, 4.52, 21.02], [6.09, 5.78, 20.92], [-2.02, 2.9, 20.92], [6.11, 7.03, 22.87], [4.06, 5.88, 22.86], [4.06, 8.6, 22.73], [1.09, 5.27, 38.03], [-2.63, 5.26, 37.69], [2.8, 3.33, 36.92], [-0.61, 3.33, 36.69], [-3.37, 3.34, 36.11], [1.34, 5.27, 35.54], [-1.06, 5.27, 34.75], [3.87, 3.34, 34.27], [1.15, 3.33, 33.53], [-2.36, 3.34, 33.27], [3.03, 5.27, 32.59], [-0.24, 5.26, 32.2], [-2.59, 5.28, 31.29], [2.25, 3.34, 30.9], [-0.48, 3.34, 30.2], [4.13, 5.27, 29.92], [1.39, 5.27, 29.21], [-1.76, 5.27, 28.69], [3.97, 3.34, 27.94], [0.54, 3.33, 27.38], [-2.21, 3.34, 26.73], [2.46, 5.25, 26.62], [-0.08, 5.38, 25.25], [-4.01, 5.34, 25.14], [1.09, 1.4, 38.03], [5.48, 7.2, 37.69], [-5.32, 5.27, 36.92], [-0.61, 11.06, 36.69], [4.74, 5.27, 36.11], [1.34, 1.4, 35.54], [-1.06, 1.4, 34.75], [-4.25, 5.27, 34.27], [-6.96, 5.27, 33.53], [5.75, 5.27, 33.27], [-5.08, 7.2, 32.59], [-0.24, 1.4, 32.2], [5.53, 7.21, 31.29], [-5.87, 5.28, 30.9], [-0.48, 11.07, 30.2], [-3.97, 7.19, 29.93], [1.4, 1.43, 29.22], [-1.8, 1.42, 28.74], [-4.12, 5.28, 27.92], [0.55, 11.06, 27.4], [5.91, 5.26, 26.83], [-5.61, 7.18, 26.67], [-0.14, 1.41, 25.82], [4.22, 7.16, 25.53], [1.09, 9.13, 38.03], [-2.63, 9.13, 37.69], [2.8, 7.2, 36.92], [-0.61, 7.2, 36.69], [-3.37, 7.2, 36.11], [1.34, 9.13, 35.54], [-1.06, 9.13, 34.75], [3.87, 7.2, 34.27], [1.15, 7.2, 33.53], [-2.36, 7.2, 33.27], [3.03, 9.13, 32.59], [-0.24, 9.13, 32.2], [-2.59, 9.14, 31.29], [2.25, 7.21, 30.9], [-0.47, 7.2, 30.19], [-3.96, 3.36, 29.93], [1.42, 9.12, 29.2], [-1.78, 9.12, 28.75], [3.92, 7.22, 27.97], [0.57, 7.22, 27.31], [-2.19, 7.23, 26.79], [2.53, 9.2, 26.58], [-0.14, 9.13, 25.74], [4.21, 3.34, 25.46]], "largest_force_eV_per_A": 0.032}, "run_times": ["structure search with the learned potential PET-MAD and D3 (180 atoms): 253 s on 16 vCPUs (AMD EPYC).", "r²SCAN+rVV10 potentials and edges of a bulk crystal in our DFT code (6 atoms): 4 s on 16 vCPUs (AMD EPYC).", "HSE06 band edges of a bulk crystal in our DFT code (6 atoms): 8 s on 16 vCPUs (AMD EPYC).", "r²SCAN+rVV10 relaxation of a slab in our DFT code, 3 runs (72 to 180 atoms): 94 to 401 s each on 16 vCPUs (AMD EPYC).", "r²SCAN+rVV10 single point of a slab in our DFT code (180 atoms): 490 s on 60 vCPUs (Intel Xeon).", "r²SCAN+rVV10 single point of a slab in our DFT code, 2 runs (72 to 108 atoms): 110 to 221 s each on 16 vCPUs (AMD EPYC)."]}